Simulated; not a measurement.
{"formula": "Ti4Ga3", "space_group": "P6/mmm", "property": "Bader charges", "method": {"name": "r²SCAN, with Bader's analysis of the density", "program": "our DFT code", "known_error": "In our tests on over 100 crystals, our DFT code's and VASP's mean charges of an element differed by 0.01 e in the median, and by about 0.3 e at most, in perchlorates, where our DFT code's match a calculation with all the electrons."}, "notes": ["Sites are numbered by element in the order of the structure's list, and are given only where an element's atoms differ by 0.05 e or more.", "A Bader charge is not an oxidation state: in a salt it's usually smaller, and in an alloy it also counts how the atoms share the space.", "Our own script averages the atoms' charges, and gives any maximum of the density on a bond between two like atoms of a non-metal or metalloid to those atoms.", "Electrons between the atoms, as in an electride, count as an atom's unless the density has a maximum there."], "structure": {"cell": {"a": 5.088, "c": 4.859}, "sites": [["Ti", "2c", "1/3", "2/3", 0], ["Ti", "2e", 0, 0, 0.233], ["Ga", "3g", 0.5, 0, 0.5]], "relaxed_in": "r²SCAN", "starting_structure": "a guess, made by putting other elements into a known structure and scaling its cell"}, "values": {"mean_charges_e": {"Ti": 0.71, "Ga": -0.94}, "charges_of_unlike_sites_e": {"Ti1": 0.94, "Ti2": 0.48}, "mean_basin_volumes_Å3": {"Ti": 13.6, "Ga": 18.2}}, "ground_state": {"method": "r²SCAN", "program": "our DFT code", "energy_above_hull_meV_per_atom": 31, "magnetic_order": "none"}, "run_times": {"this_property": ["Our DFT code, r²SCAN single point with Bader charges (7 atoms, 10×10×10 k-mesh): 18 s on 4 vCPUs (AMD EPYC)."]}}